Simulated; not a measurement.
{"material": "P-4m2 InGaSb₂(100) [zincblende (110)] on I-42m Cu₂HgGeS₄(110)", "family": "junctions of semiconductors and insulators", "design": {"substrate": "Cu2HgGeS4", "film": "InGaSb2", "fit": 1}, "method": "One abrupt interface between two stoichiometric slabs in vacuum, at 0 K, with the film strained to the substrate. Indices are on the axes of each space group's standard setting. Each crystal was relaxed beforehand in r²SCAN+rVV10 in VASP. The learned potential PET-MAD ranked its faces and endings, and with D3 chose the arrangement, and but for magnetic metals and some other magnets set the film's thinning and inner displacements and each slab's far face, which DFT holds as they are. r²SCAN+rVV10 in our DFT code (PAW, 480 eV, dipole correction) relaxed up to 6 Å on each side of the interface, and the same atoms of each slab alone, for up to three pairs of endings. The values are those of the pair with the highest work of separation less the cost of its two cuts, which is the potential's less what the bare slabs gain in DFT. Band edges are those of the unstrained bulk crystals in HSE06, plus any spin–orbit shift from r²SCAN in VASP, lined up by the atoms' potentials in each slab's middle, and followed to the interface along any field there.", "check_against_measurements": {"summary": "The valence offsets were compared with published measurements on 103 pairs, whatever face was measured, and the conduction offsets on 40, many of them derived from measured gaps. They were 0.91 and 0.93 eV off (root mean square). Half of the valence offsets were within 0.38 eV, but 19 missed by over 1 eV, and the worst by 3.9 eV. Sorted afterwards, those with a face that is said to be made neutral by a partly filled plane, or with a warning of a field, did no better than predicting no change, and those with a gap of over 6 eV were about 1.2 eV off. The work and the dipole are unchecked. About a fifth of the library was added after this comparison: most of its magnets, ordered alloys and semimetals, every crystal of over 24 atoms, and those with Pr, Nd or a noble gas.", "properties": {"valence offset": {"bar": "missed, with a mean error in a change of 0.92 eV, against a bar of 0.35 and 1.76 for predicting no change", "least_change_taken_as_resolved": "0.95 eV"}, "conduction offset": {"bar": "missed, with a mean error in a change of 0.70 eV, against a bar of 0.35 and 1.42 for predicting no change", "least_change_taken_as_resolved": "0.95 eV"}}}, "known_limit": "Our DFT code often warns that a k-mesh, which is shifted off Γ, lacks the crystal's symmetry. For 107 bulk crystals with that warning, the HSE06 gaps were within 0.1 eV of VASP's. Its effect on the slabs is untested.", "warnings": ["Spin–orbit coupling may close or invert Cu₂HgGeS₄'s gap, which these edges don't allow for, so they may be out by a few tenths of an eV.", "Under this face, InGaSb₂'s ordered cell has planes with unlike shares of In and Ga, where a random alloy's are alike. So its bare levels and the values belong to this ordering and ending, and needn't be the alloy's.", "InGaSb₂ is a small ordered cell, which stands for a crystal whose mixed atoms are usually disordered. Its gap and band edges may differ from a random one's by a few tenths of an eV.", "Nothing tests how far the two crystals would react in time, or whether this interface could be grown. Other faces, endings or oxygen contents can give very different values."], "caution": "Some of these results are doubtful; see the notes after them.", "substrate": {"formula": "Cu2HgGeS4", "space_group": "I-42m", "lattice_lengths_A": [5.491, 5.491, 10.44], "face": "(110)", "cells_in_the_ending": 1, "outer_planes_before_relaxing": "CuS, HgGeS₂ at 1.9 Å (the cut goes through a plane of Cu₂S₂, and leaves it partly filled, with CuS)", "on_the_relaxed_bare_face": "each element's outermost atom lies at a depth of 0.0 Å for S, 0.8 Å for Cu, 1.9 Å for Ge and 2.4 Å for Hg", "hse06_gap_eV": 1.08, "r2scan_rvv10_gap_without_spin_orbit_coupling_eV": 0.31, "spin_orbit_coupling_included": true, "bare_ionisation_energy_eV": 6.09, "bare_electron_affinity_eV": 5.0}, "film": {"formula": "InGaSb2", "space_group": "P-4m2", "lattice_lengths_A": [4.445, 4.445, 6.388], "face": "(100)", "cells_in_the_ending": 1, "outer_planes_before_relaxing": "InSb, GaSb at 2.2 Å", "on_the_relaxed_bare_face": "each element's outermost atom lies at a depth of 0.0 Å for Sb, 0.7 Å for In and 2.4 Å for Ga", "note": "The lattice lengths are the unstrained crystal's, and the bare levels the strained film's.", "hse06_gap_eV": 0.11, "r2scan_rvv10_gap_without_spin_orbit_coupling_eV": 0.06, "spin_orbit_coupling_included": true, "bare_ionisation_energy_eV": 4.35, "bare_electron_affinity_eV": 4.24}, "fit": "3 cells of InGaSb₂(100) on 2 of Cu₂HgGeS₄(110), with [011] along [1-10], in 81.1 Å² and 156 atoms; the film is strained by −0.1% and −4.7% in the plane and +1.8% along its normal", "values": {"valence_offset_eV": 0.58, "conduction_offset_eV": -0.39, "work_of_separation_J_per_m2": 0.87, "shortest_distance_across_A": 2.45, "interface_dipole_eV": -1.15, "alignment": "straddling (type I), with the lower conduction edge in InGaSb₂ and the higher valence edge in InGaSb₂"}, "standard_errors": {"work_of_separation_J_per_m2": 0.01, "valence_offset_eV": 0.22, "conduction_offset_eV": 0.22, "interface_dipole_eV": 0.2, "shortest_distance_across_A": 0.07}, "definitions": {"valence_offset_eV": "The film's valence edge less the substrate's.", "conduction_offset_eV": "The film's conduction edge less the substrate's.", "work_of_separation_J_per_m2": "The energy to part the interface into two relaxed slabs, with the film still strained.", "shortest_distance_across_A": "The shortest distance between an atom of the substrate and one of the film.", "interface_dipole_eV": "How far joining raises the film's levels against the substrate's, from where a common vacuum level puts them.", "standard_errors": "Rough allowances for tied endings, a field in a slab, charge in r²SCAN's bands or a semimetal's gap on the k-mesh. They aren't statistical, and leave out the method's own error."}, "search": ["the learned potential PET-MAD, with D3's dispersion, relaxed 64 placings of 2 pairs of endings, and has a work of separation of 0.86 J/m² for this one", "Cu₂HgGeS₄ ends, before relaxing and in one cell of its face, in CuS, HgGeS₂ at 1.9 Å (the cut goes through a plane of Cu₂S₂, and leaves it partly filled, with CuS)", "InGaSb₂ ends, before relaxing and in one cell of its face, in InSb, GaSb at 2.2 Å", "InGaSb₂'s indices are on its ordered cell's axes, and its (100) is the (110) face of its parent zincblende"], "other_endings": ["in the same DFT with InGaSb₂ ending in GaSb, InSb at 2.2 Å, which ranks 0.02 J/m² behind: valence offset +0.40 eV, conduction offset −0.57 eV, dipole −1.17 eV and work of separation 0.85 J/m², with a bare ionisation energy of 4.51 eV for InGaSb₂ and Ga–S nearest across (its joined cell's furthest atom, of Cu, moved 0.70 Å; less sure, for charge in r²SCAN's own bands)", "another pair of endings ties with the first, in this ranking or in the potential's alone, so its values could have come first"], "bonding": "shortest distance across 2.45 Å (Sb–Cu, the film's atom first); contacts within 1.17 times their covalent radii and 0.7 Å of both atoms' shortest: Sb–Cu 2.5 per nm² at 2.45–2.51 Å, In–S 3.7 per nm² at 2.50–2.78 Å, Sb–Hg 2.5 per nm² at 2.81–2.99 Å", "structure": {"cell_A": [[4.635, 6.231, 0.0], [-8.377, 6.231, 0.0], [0.0, 0.0, 60.48]], "symbols": "Cu S Hg Ge S S S Cu Cu S Hg Ge S S S Cu Cu S Hg Ge S S S Cu Cu S Hg Ge S S S Cu Cu S Hg Ge S S S Cu Cu S Hg Ge S S S Cu Cu S Hg Ge S S S Cu Cu S Hg Ge S S S Cu Cu S Hg Ge S S S Cu Cu S Hg Ge S S S Cu Cu S Hg Ge S S S Cu Cu S Hg Ge S S S Cu Ga Sb In Sb Ga Sb In Sb Ga Sb In Sb Ga Sb In Sb Ga Sb In Sb Ga Sb In Sb Ga Sb In Sb Ga Sb In Sb Ga Sb In Sb Ga Sb In Sb Ga Sb In Sb Ga Sb In Sb Ga Sb In Sb Ga Sb In Sb Ga Sb In Sb", "substrate_atoms": 96, "positions_from_the_learned_potential_A": [[-4.66, 6.71, 8.36], [-2.72, 6.94, 7.57], [-5.64, 9.33, 9.97], [4.58, 6.24, 9.45], [-6.25, 6.87, 9.75], [-3.46, 10.24, 9.45], [-2.96, 7.06, 11.32], [-1.0, 3.14, 11.48], [1.45, 6.19, 11.6], [1.16, 3.95, 11.74], [-8.38, 6.23, 13.48], [-6.06, 9.35, 13.48], [-3.88, 9.9, 13.48], [-5.97, 7.1, 13.48], [1.18, 3.96, 15.23], [-5.12, 6.23, 15.42], [-0.94, 3.12, 15.42], [-3.01, 7.08, 15.62], [-6.06, 9.35, 17.37], [-8.38, 6.23, 17.37], [-6.2, 6.79, 17.37], [-3.65, 10.22, 17.37], [-3.01, 7.08, 19.11], [-0.94, 3.12, 19.31], [-5.12, 6.23, 19.31], [1.18, 3.96, 19.5], [0.0, 0.0, 21.25], [-6.06, 9.35, 21.25], [-3.88, 9.9, 21.25], [-5.97, 7.1, 21.25], [1.18, 3.96, 23.0], [-5.12, 6.23, 23.19], [-0.94, 3.12, 23.19], [-3.01, 7.08, 23.38], [-6.06, 9.35, 25.13], [0.0, 0.0, 25.13], [-6.2, 6.79, 25.13], [-3.65, 10.22, 25.13], [-2.98, 7.0, 26.92], [-0.96, 3.06, 27.07], [1.37, 6.3, 27.19], [1.1, 4.02, 27.15], [-0.01, 0.18, 29.4], [-6.07, 9.27, 28.76], [-3.98, 10.0, 28.74], [-5.95, 7.09, 28.96], [1.23, 3.82, 30.55], [-2.81, 9.02, 30.35], [1.84, 6.71, 8.36], [-0.85, 0.71, 7.57], [-3.77, 3.1, 9.97], [-1.93, 6.24, 9.45], [0.25, 6.87, 9.75], [-1.59, 4.01, 9.45], [-1.09, 0.83, 11.32], [-2.87, 9.37, 11.48], [-5.05, 6.19, 11.6], [-0.72, 10.18, 11.74], [-1.87, 6.23, 13.48], [0.45, 9.35, 13.48], [-2.01, 3.67, 13.48], [0.54, 7.1, 13.48], [-0.69, 10.19, 15.23], [1.38, 6.23, 15.42], [-2.81, 9.35, 15.42], [3.5, 7.08, 15.62], [-4.19, 3.12, 17.37], [-1.87, 6.23, 17.37], [0.31, 6.79, 17.37], [-1.78, 3.98, 17.37], [3.5, 7.08, 19.11], [-2.81, 9.35, 19.31], [1.38, 6.23, 19.31], [-5.32, 3.96, 19.5], [-1.87, 6.23, 21.25], [-4.19, 3.12, 21.25], [-2.01, 3.67, 21.25], [0.54, 7.1, 21.25], [-5.32, 3.96, 23.0], [1.38, 6.23, 23.19], [-2.81, 9.35, 23.19], [-1.14, 0.84, 23.38], [0.45, 9.35, 25.13], [-1.87, 6.23, 25.13], [0.31, 6.79, 25.13], [-1.78, 3.98, 25.13], [3.53, 7.04, 27.0], [-2.79, 9.23, 26.98], [-5.11, 6.18, 27.05], [-0.73, 10.13, 27.18], [-2.24, 6.56, 29.56], [0.39, 9.36, 28.97], [-2.18, 4.0, 28.75], [0.56, 7.13, 29.26], [-0.96, 10.3, 30.46], [-0.87, 3.37, 30.36], [-0.36, 4.0, 52.02], [0.15, 6.43, 52.91], [1.42, 6.99, 50.42], [-2.16, 3.37, 50.24], [-0.79, 3.86, 48.04], [0.01, 6.4, 48.04], [1.51, 7.01, 45.78], [-2.11, 3.37, 45.78], [-0.79, 3.86, 43.51], [0.01, 6.4, 43.51], [1.51, 7.01, 41.25], [-2.11, 3.37, 41.25], [-0.79, 3.86, 38.99], [0.01, 6.4, 38.99], [1.41, 6.99, 36.61], [-2.16, 3.34, 36.81], [-0.79, 3.8, 34.63], [-0.01, 6.31, 34.25], [1.49, 6.9, 31.84], [-2.1, 3.18, 32.5], [-7.49, 6.07, 52.02], [1.4, 2.27, 52.91], [-5.71, 9.07, 50.42], [3.72, 5.44, 50.24], [-7.92, 5.94, 48.04], [1.25, 2.24, 48.04], [-5.62, 9.09, 45.78], [3.77, 5.45, 45.78], [-7.92, 5.94, 43.51], [1.25, 2.24, 43.51], [-5.62, 9.09, 41.25], [3.77, 5.45, 41.25], [-7.92, 5.94, 38.99], [1.25, 2.24, 38.99], [-5.52, 9.13, 36.8], [3.76, 5.53, 36.72], [-7.93, 6.12, 34.46], [1.37, 2.34, 34.54], [-5.48, 9.34, 32.32], [4.0, 5.67, 32.07], [-1.61, 8.15, 52.02], [-5.73, 4.35, 52.91], [-4.46, 4.91, 50.42], [-3.41, 7.52, 50.24], [-2.04, 8.02, 48.04], [-1.24, 10.55, 48.04], [-4.37, 4.94, 45.78], [-3.36, 7.53, 45.78], [-2.04, 8.02, 43.51], [-1.24, 10.55, 43.51], [-4.37, 4.94, 41.25], [-3.36, 7.53, 41.25], [-2.04, 8.02, 38.99], [-1.24, 10.55, 38.99], [-4.41, 4.92, 36.71], [-3.33, 7.48, 36.72], [-2.08, 7.93, 34.4], [-1.43, 10.51, 34.56], [-4.31, 4.71, 32.51], [-3.47, 7.38, 32.15]], "relaxed_positions_A": [[-4.66, 6.71, 8.36], [-2.72, 6.94, 7.57], [-5.64, 9.33, 9.97], [4.58, 6.24, 9.45], [-6.25, 6.87, 9.75], [-3.46, 10.24, 9.45], [-2.96, 7.06, 11.32], [-1.0, 3.14, 11.48], [1.45, 6.19, 11.6], [1.16, 3.95, 11.74], [-8.38, 6.23, 13.48], [-6.06, 9.35, 13.48], [-3.88, 9.9, 13.48], [-5.97, 7.1, 13.48], [1.18, 3.96, 15.23], [-5.12, 6.23, 15.42], [-0.94, 3.12, 15.42], [-3.01, 7.08, 15.62], [-6.06, 9.35, 17.37], [-8.38, 6.23, 17.37], [-6.2, 6.79, 17.37], [-3.65, 10.22, 17.37], [-3.01, 7.08, 19.11], [-0.94, 3.12, 19.31], [-5.12, 6.23, 19.31], [1.18, 3.96, 19.5], [0.0, 0.0, 21.25], [-6.06, 9.35, 21.25], [-3.88, 9.9, 21.25], [-5.97, 7.1, 21.25], [1.18, 3.96, 23.0], [-5.12, 6.23, 23.19], [-0.94, 3.12, 23.19], [-3.01, 7.08, 23.38], [-6.06, 9.35, 25.13], [0.0, 0.0, 25.13], [-6.2, 6.79, 25.13], [-3.65, 10.22, 25.13], [-2.97, 7.01, 26.94], [-0.95, 3.03, 27.02], [1.38, 6.31, 27.18], [1.1, 4.03, 27.15], [0.1, 0.13, 29.52], [-6.08, 9.28, 28.74], [-3.98, 10.01, 28.75], [-5.92, 7.1, 28.94], [1.23, 3.81, 30.56], [-2.81, 8.98, 30.32], [1.84, 6.71, 8.36], [-0.85, 0.71, 7.57], [-3.77, 3.1, 9.97], [-1.93, 6.24, 9.45], [0.25, 6.87, 9.75], [-1.59, 4.01, 9.45], [-1.09, 0.83, 11.32], [-2.87, 9.37, 11.48], [-5.05, 6.19, 11.6], [-0.72, 10.18, 11.74], [-1.87, 6.23, 13.48], [0.45, 9.35, 13.48], [-2.01, 3.67, 13.48], [0.54, 7.1, 13.48], [-0.69, 10.19, 15.23], [1.38, 6.23, 15.42], [-2.81, 9.35, 15.42], [3.5, 7.08, 15.62], [-4.19, 3.12, 17.37], [-1.87, 6.23, 17.37], [0.31, 6.79, 17.37], [-1.78, 3.98, 17.37], [3.5, 7.08, 19.11], [-2.81, 9.35, 19.31], [1.38, 6.23, 19.31], [-5.32, 3.96, 19.5], [-1.87, 6.23, 21.25], [-4.19, 3.12, 21.25], [-2.01, 3.67, 21.25], [0.54, 7.1, 21.25], [-5.32, 3.96, 23.0], [1.38, 6.23, 23.19], [-2.81, 9.35, 23.19], [-1.14, 0.84, 23.38], [0.45, 9.35, 25.13], [-1.87, 6.23, 25.13], [0.31, 6.79, 25.13], [-1.78, 3.98, 25.13], [3.57, 7.01, 27.03], [-2.79, 9.26, 26.99], [-5.1, 6.19, 27.03], [-0.71, 10.14, 27.19], [-2.24, 6.52, 29.53], [0.41, 9.38, 28.97], [-2.14, 3.97, 28.76], [0.56, 7.14, 29.26], [-0.97, 10.29, 30.47], [-0.9, 3.46, 30.47], [-0.36, 4.0, 52.04], [0.16, 6.43, 52.93], [1.42, 7.0, 50.44], [-2.16, 3.37, 50.26], [-0.79, 3.87, 48.06], [0.01, 6.4, 48.06], [1.51, 7.02, 45.8], [-2.11, 3.38, 45.8], [-0.79, 3.87, 43.54], [0.01, 6.4, 43.54], [1.51, 7.02, 41.27], [-2.11, 3.38, 41.27], [-0.79, 3.87, 39.01], [0.01, 6.4, 39.01], [1.41, 6.98, 36.63], [-2.16, 3.34, 36.84], [-0.79, 3.79, 34.67], [-0.03, 6.3, 34.29], [1.43, 6.89, 31.89], [-2.14, 3.16, 32.56], [-7.49, 6.08, 52.04], [1.41, 2.28, 52.93], [-5.71, 9.07, 50.44], [3.72, 5.45, 50.26], [-7.91, 5.95, 48.06], [1.26, 2.25, 48.06], [-5.62, 9.1, 45.8], [3.77, 5.46, 45.8], [-7.91, 5.95, 43.54], [1.26, 2.25, 43.54], [-5.62, 9.1, 41.27], [3.77, 5.46, 41.27], [-7.91, 5.95, 39.01], [1.26, 2.25, 39.01], [-5.52, 9.14, 36.82], [3.77, 5.54, 36.74], [-7.92, 6.12, 34.49], [1.4, 2.35, 34.53], [-5.44, 9.32, 32.28], [3.95, 5.69, 32.13], [-1.6, 8.16, 52.04], [-5.72, 4.36, 52.93], [-4.46, 4.92, 50.44], [-3.41, 7.53, 50.26], [-2.03, 8.03, 48.06], [-1.24, 10.56, 48.06], [-4.37, 4.94, 45.8], [-3.35, 7.54, 45.8], [-2.03, 8.03, 43.54], [-1.24, 10.56, 43.54], [-4.37, 4.94, 41.27], [-3.35, 7.54, 41.27], [-2.03, 8.03, 39.01], [-1.24, 10.56, 39.01], [-4.42, 4.92, 36.73], [-3.33, 7.49, 36.73], [-2.08, 7.93, 34.41], [-1.42, 10.51, 34.57], [-4.32, 4.74, 32.51], [-3.43, 7.36, 32.14]], "largest_force_eV_per_A": 0.019}, "notes_on_the_results": {"warnings": ["Cu₂HgGeS₄'s bare levels, and so the dipole, are those of its partly filled plane, and may be far from a real surface's. So may the line-up, where the crystals hardly bond.", "r²SCAN inverts InGaSb₂'s bands, at least with spin–orbit coupling, so its shifts are those of its p and s levels at Γ, which were told apart once beforehand. Its edges are less sure for that.", "In r²SCAN's narrower gaps the two crystals' bands overlap, so charge that passes between them may make the offsets too small."]}, "run_times": ["structure search with the learned potential PET-MAD and D3 (156 atoms): 347 s on 16 vCPUs (AMD EPYC).", "r²SCAN+rVV10 potentials and edges of a bulk crystal in our DFT code, 2 runs (4 to 8 atoms): 4 to 6 s each on 16 vCPUs (AMD EPYC).", "HSE06 band edges of a bulk crystal in our DFT code, 2 runs (4 to 8 atoms): 6 to 14 s each on 16 vCPUs (AMD EPYC).", "r²SCAN+rVV10 relaxation of a slab in our DFT code, 5 runs (60 to 156 atoms): 40 to 592 s each on 16 vCPUs (AMD EPYC, Intel Xeon).", "r²SCAN+rVV10 single point of a slab in our DFT code, 5 runs (60 to 156 atoms): 37 to 571 s each on 16 vCPUs (AMD EPYC, Intel Xeon)."]}